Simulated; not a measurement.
{"formula": "Bi16Te3", "space_group": "R-3m", "property": "orbital make-up of the electronic states", "method": {"name": "r²SCAN+rVV10, with Löwdin's projections of the states", "program": "our DFT code", "known_error": "In our tests on 61 crystals, our DFT code and VASP agreed within 0.05 eV on a centre and 1 point on a share nine times in ten, but another choice of orbitals often changes a share by 10 to 60% of itself, and typically moves a centre by 0.1 eV, or by 0.3 for an early metal's d and 0.7 for a metal's p."}, "notes": ["Our DFT code projects the states on free atoms' orbitals, made orthogonal by Löwdin's method, and our own script averages over energy, so counts and shares are approximate.", "A shell's centre is the mean energy of the middle 80% of its filled states, over all its element's atoms, and its marks are the means around their 10% and 90% points. Its count includes its share of the bonds, so a formally empty shell has one too.", "Energies are from the Fermi level, and states are counted down to −17 eV. A shell may have gaps between its marks, so its centre is a mean and needn't be a level. Weight in a distant band can pull a mark far out, and the centre too.", "Densities of states are of both spins, and are converged to about 5%, except beside narrow peaks and in dips. Those at the Fermi level are averaged over about 0.1 eV, so beside a steep edge they take in its tail.", "The rest of the states lies in shells that aren't named, such as most elements' outer s, or in no orbital, as between the atoms.", "These states are calculated without spin–orbit coupling, which would split Bi 6p and Te 5p."], "caution": "The crystal's structure or ground state is in some doubt; see the notes after the results.", "values": {"filled_shells": {"Bi 6s": {"electrons_per_atom": 1.9, "centre_eV": -10.94, "lower_mark_eV": -12.8, "upper_mark_eV": -6.5}, "Bi 6p": {"electrons_per_atom": 3.0, "centre_eV": -2.76, "lower_mark_eV": null, "upper_mark_eV": -1.0}, "Te 5s": {"electrons_per_atom": 1.9, "centre_eV": -11.58, "lower_mark_eV": -13.3, "upper_mark_eV": -8.1}, "Te 5p": {"electrons_per_atom": 4.3, "centre_eV": -3.15, "lower_mark_eV": -5.8, "upper_mark_eV": -1.5}}, "states_at_the_fermi_level_per_eV_per_atom": 0.063, "mean_states_per_eV_per_atom_in_ranges_from_the_fermi_level": {"−1.5 to 0 eV": 0.46, "−0.3 to 0 eV": 0.14, "0 to 0.3 eV": 0.1, "0 to 1.5 eV": 0.51}, "shares_at_the_fermi_level_percent": {"Bi 6p": 81, "Bi 6s": 9, "Te 5p": 5, "Te 5s": 3, "the rest": 2}, "states_at_the_fermi_level_per_eV_per_atom_of_its_element": {"Bi 6s": 0.007, "Bi 6p": 0.061, "Te 5s": 0.011, "Te 5p": 0.018}}, "structure": {"cell": {"a": 4.495, "c": 114.861}, "sites": [["Bi", "6c", 0, 0, 0.0535], ["Bi", "6c", 0, 0, 0.1032], ["Bi", "6c", 0, 0, 0.1596], ["Bi", "6c", 0, 0, 0.209], ["Bi", "6c", 0, 0, 0.2657], ["Bi", "6c", 0, 0, 0.3162], ["Bi", "6c", 0, 0, 0.4224], ["Bi", "6c", 0, 0, 0.4718], ["Te", "3a", 0, 0, 0], ["Te", "6c", 0, 0, 0.3651]], "relaxed_in": "r²SCAN+rVV10", "starting_structure": "a guess, made by putting other elements into another crystal's structure, and relaxing or resizing it with learned potentials"}, "ground_state": {"method": "r²SCAN+rVV10", "program": "our DFT code", "energy_above_hull_meV_per_atom": 3, "magnetic_order": "none"}, "notes_on_the_results": {"notes": ["Part of Bi 6p lies far down, among the s bands, which pull its lower mark down to −7.4 eV, so that isn't given as a value.", "Within 1.5 eV of the Fermi level the density of states, per eV and atom and averaged over about 0.1 eV, is highest (0.83) at −1.45 eV. Within 1.5 eV of the Fermi level it is lowest (0.050) at +0.05 eV.", "The remaining notes are on the crystal's structure and ground state.", "The ground state's bands, in r²SCAN+rVV10, touch or overlap only slightly, and that functional can close a real gap."]}, "run_times": {"this_property": ["Our DFT code, r²SCAN+rVV10 single point with density of states (19 atoms, 9×9×9 k-mesh, 17×17×17 k-mesh for the density of states): 6.3 min on 16 vCPUs (AMD EPYC)."]}}